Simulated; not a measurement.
{"film": "amorphous In–Hf oxide (In:Hf = 5:1)", "defect": "an oxygen vacancy", "series": "Oxygen vacancies in amorphous In–Hf oxide (In:Hf = 5:1), from site to site", "method": "Plane-wave PAW DFT in our DFT code, at the one k-point (¼, ¼, ¼) and at the film's own fixed lattice. r²SCAN found the structures, with the middle of a smooth cutoff at 330 eV in the searches and then at 540 eV. HSE06, DD-PBE0 and HISS are single points at those structures, at 510 eV. DD-PBE0 has 1/ε∞ = 0.243 of exact exchange, by the film's calculated ε∞, and HISS is a double range-separated hybrid. An even number of electrons was relaxed without spin, and then tested for a lower magnetic state in r²SCAN, but in the hybrids only at saddles with a narrow gap. \"HSE06, relaxed\" is no single point, but has each structure converged again in HSE06. At each charge DFT relaxed starting structures about the site, and for a full shell that stayed there a learned potential proposed more. The lowest form at the site was taken, which needn't be the lowest in the cell. Where hops were searched, it then settled, step by step, into any lower minimum that it reaches with its electrons kept, either over less than 0.2 eV or, if that minimum is no hop away, by a way no higher than its lowest hop. Values are for the settled form unless they say otherwise. A vacancy lies at that O site of the perfect film which is left over when all O are matched to those by the least movement, so it can move while trapped electrons stay on some of the same metals. An ionised one often settles at another site, and its main level then includes that move. Annealing, which wasn't done, would let an ionised one find lower sites and the glass close up further about it, and so raise its levels. Where no other start held two electrons, some moved metals or an O by 1 to 3 Å to make room for them, and how fast such a form arises is unknown. A hop moves an O or H by over 1.5 Å to another site, or changes what an H is bonded to. It keeps any trapped electrons at every minimum and saddle on its way, and in r²SCAN has a barrier back of at least 0.15 eV. Its barrier is r²SCAN's highest saddle over the start, with no zero-point energy or correction for images. Where it has several, those within 0.1 eV of that one were tested too, and some lower ones, as where its prefactor is large. Its rate adds the waiting time over any of them that lengthens the wait by a quarter or more in some method. An untested one may still be the slowest. A rate is along that one way, and counts no time in any minimum but the start. A hop's end may fall further. A single hop may be undone, so these aren't the activation energies of diffusion. Climbing-image nudged elastic bands (NEBs) ran towards the likeliest neighbouring minima. A saddle was sought at each hump, and any that converged was relaxed down both sides, until saddles, or NEBs with no hump, joined the two ends, or a few rounds had run. The lowest hops found are given, with each sort of end in turn. Rates are from harmonic transition-state theory with quantum modes and no thermal expansion, times Skodje and Truhlar's tunnelling factor for a parabolic barrier. A prefactor is one saddle's rate divided by exp(−barrier/kT), so it includes the zero-point energy, which the barrier leaves out. Every method's rate has r²SCAN's prefactor, in which any other mode within 15 cm⁻¹ of zero counts as 15. The modes are the whole cell's, at the lower cutoff. Structures and charges are r²SCAN's. A metal counts as bonded to O and to H within 2.65 and 2.45 Å for In and 2.75 and 2.45 Å for Hf. A bond to O is broken or made if it passes that by 0.15 Å on both sides. Coordinates are in Å from the O, the vacant site, the H or the middle of two H.", "film's_making": "The film is modelled by 6 cubic and periodic cells of 155 atoms, with no surface and no hydrogen of their own. They're fully oxidised (In at +3, Hf at +4), so no cation dopes them, and they have no carriers. A learned potential cooled each from a melt, at 30 K/ps from 1,900 to 700 K, at no pressure. Its cations began mixed at random, and cells so small can't show whether they would separate. 5 more of this film's cells were dropped for beginning to crystallise. r²SCAN relaxed the cells to zero pressure, though a cube keeps a shear stress, mostly of 1 to 2 GPa, and aged them: it put a vacancy (neutral, and +2) or a proton at each O, or a hydride beside each metal atom, relaxed, undid that and relaxed again, and kept forms that were over 0.04 eV lower with no O–O or metal–metal bond. A wider search can still find lower ones. A sputtered or ALD film isn't made so, and its structure may differ.", "known_errors": "A random sample of defects was repeated, across some tens of amorphous oxides of In or Sn with various other cations. At the same structures, 55 r²SCAN barriers differed in VASP by 0.04 eV (root mean square; 5% of their mean). Against the RPA at the same structures, 227 barriers differed by 14% of their mean in r²SCAN, 8% in HSE06, 7% in DD-PBE0 and 18% in HISS (root mean squares). On average r²SCAN's were 7% lower, and HISS's 7% higher. The following tests are of the same methods in amorphous In–Ga–Zn oxides, and not in this film. At 34 sites r²SCAN's search was repeated with twice the effort and another seed. Of their 50 lowest barriers, 37 stayed within 0.05 eV. The rest moved by a median of 24%, and three several-fold, mostly as the defect began in another form. At the full cutoff and with opposite finite differences, 12 hops' r²SCAN prefactors moved by 0.08 of a decade (root mean square; 20%), but the harmonic approximation itself wasn't tested. Converged again in cells eight times as large, in r²SCAN at the lower cutoff, 61 barriers moved by 0.10 eV (root mean square; 12% of their mean), and most where the defect rearranges the film widely. Nine more had saddles whose filled level lay over r²SCAN's conduction edge or within 0.3 eV of it, and at least four of those ionised. Even with their electrons kept at the defect, the nine fell by 25% on average (17% in HSE06 at those structures), and two by over 75%. ", "lab_check": "Nothing that this method gives for defects in this film has been checked against measurements. Against six measured amorphous oxides with Sn or Mg, HSE06's gaps were on average 31% too narrow, and HISS's and DD-PBE0's 12 and 15% off (root mean squares). What follows is of the same method in oxides of In, Ga and Zn alone. We found no measured barrier or rate that is known to be this defect's, so these values are unchecked. Models of films' anneals and transistors' drift that were built on like calculations have missed their tests against measurements.", "cell": {"atoms": "In50 Hf10 O95", "side_Å": 12.64, "film's_density_g/cm³": 7.47}, "site": "cell 1, site 90 (In3Hf), an O that was chosen at random, apart from its cell's others", "charges": [{"charge": "+2", "start": {"vacant_O_site_in_the_perfect_film,_which_isn't_the_chosen_one": {"its_metals_(and_how_many_O_each_has)": "Hf at 2.04 Å (6 O), In at 2.10 Å (6 O), In at 2.34 Å (6 O), In at 2.43 Å (6 O)", "Bader_charge_e": -1.31, "electron's_potential_energy_over_the_mean_at_O_eV": 0.62}}, "search": "30 relaxations at neighbouring places, 39 NEBs and 44 saddles", "hops": [{"hop": "the vacancy moves", "saddles_on_the_way": 2, "film's_change": {"furthest_move": "O by 1.75 Å", "move_over_0.5_Å": "6 O", "bonds_broken": "7 In–O and 1 Hf–O", "bonds_made": "5 In–O and 2 Hf–O"}, "saddle": {"its_unstable_mode_moves_most": "O", "moving_O's_metals": "In at 2.13 Å (5 O), In at 2.16 Å (6 O), In at 2.29 Å (6 O)", "atoms_within_3.5_Å_of_the_moving_O_xyz": "O 0.00 0.00 0.00; In 1.03 -1.85 0.22; In -1.31 1.71 -0.02; In 0.98 0.43 -2.02; O 0.41 -1.79 -1.87; O -1.15 0.76 -2.45; In -1.71 -1.22 -1.93; O 0.46 2.80 -0.34; In 2.28 1.94 0.61; O 2.83 0.63 -1.00; O 0.01 0.47 3.06; O -2.63 0.64 1.51; In -2.50 -1.40 1.65; O -2.39 -2.35 -0.25", "imaginary_wavenumber_cm⁻¹": 89}, "end": {"metals_about_the_emptied_site": "In4"}, "end_over_the_start_eV": {"r²SCAN": 0.65, "HSE06": 0.62, "DD-PBE0": 0.62, "HISS": 0.62, "HSE06, relaxed": 0.59}, "barrier_eV": {"r²SCAN": 0.81, "HSE06": 0.84, "DD-PBE0": 0.84, "HISS": 0.92, "HSE06, relaxed": 0.8}, "barrier's_range_across_methods": {"eV": 0.11, "percent_of_their_mean": 13}, "zero-point_change_eV": -0.01, "rates": {"100 °C": {"prefactor_THz": 3.2, "log10_of_the_rate_per_second": {"r²SCAN": 1.6, "HSE06": 1.1, "DD-PBE0": 1.2, "HISS": 0.1, "HSE06, relaxed": 1.6}, "range_in_decades": 1.5}, "250 °C": {"prefactor_THz": 3.2, "log10_of_the_rate_per_second": {"r²SCAN": 4.7, "HSE06": 4.4, "DD-PBE0": 4.5, "HISS": 3.7, "HSE06, relaxed": 4.8}, "range_in_decades": 1.1}, "400 °C": {"prefactor_THz": 3.2, "log10_of_the_rate_per_second": {"r²SCAN": 6.5, "HSE06": 6.2, "DD-PBE0": 6.2, "HISS": 5.6, "HSE06, relaxed": 6.5}, "range_in_decades": 0.8}}}, {"hop": "the vacancy moves", "saddles_on_the_way": 4, "at_the_highest": "a rearrangement on the way", "film's_change": {"furthest_move": "O by 2.24 Å", "move_over_0.5_Å": "13 O and 1 Hf", "bonds_broken": "13 In–O and 2 Hf–O", "bonds_made": "15 In–O and 1 Hf–O"}, "saddle": {"its_unstable_mode_moves_most": "O", "moving_O's_metals": "In at 2.04 Å (5 O), In at 2.09 Å (5 O), In at 2.50 Å (6 O)", "atoms_within_3.5_Å_of_the_moving_O_xyz": "O 0.00 0.00 0.00; In -0.30 -0.49 -1.96; In -0.42 -0.71 1.92; In -0.14 2.47 -0.37; O 1.69 -0.07 2.03; In 2.30 -1.28 0.34; O -0.19 1.71 -2.36; O 0.18 2.47 1.68; O 2.03 2.36 -0.31; O -0.69 -2.53 -1.74; O -2.73 -0.16 1.59; O 2.88 -0.47 -1.48; O -0.02 -2.85 1.82; O -2.34 2.49 -0.66", "imaginary_wavenumber_cm⁻¹": 81}, "end": {"metals_about_the_emptied_site": "In4"}, "end_over_the_start_eV": {"r²SCAN": 1.17, "HSE06": 1.16, "DD-PBE0": 1.18, "HISS": 1.19, "HSE06, relaxed": 1.16}, "barrier_eV": {"r²SCAN": 1.34, "HSE06": 1.31, "DD-PBE0": 1.31, "HISS": 1.32, "HSE06, relaxed": 1.31}, "barrier's_range_across_methods": {"eV": 0.03, "percent_of_their_mean": 2}, "zero-point_change_eV": 0.0, "rates": {"100 °C": {"prefactor_THz": 10.0, "log10_of_the_rate_per_second": {"r²SCAN": -5.1, "HSE06": -4.7, "DD-PBE0": -4.7, "HISS": -4.8, "HSE06, relaxed": -4.7}, "range_in_decades": 0.4}, "250 °C": {"prefactor_THz": 12.0, "log10_of_the_rate_per_second": {"r²SCAN": 0.2, "HSE06": 0.5, "DD-PBE0": 0.4, "HISS": 0.4, "HSE06, relaxed": 0.4}, "range_in_decades": 0.3}, "400 °C": {"prefactor_THz": 13.0, "log10_of_the_rate_per_second": {"r²SCAN": 3.1, "HSE06": 3.3, "DD-PBE0": 3.3, "HISS": 3.2, "HSE06, relaxed": 3.3}, "range_in_decades": 0.2}}}, {"hop": "the vacancy moves", "saddles_on_the_way": 1, "film's_change": {"furthest_move": "O by 2.21 Å", "move_over_0.5_Å": "5 O", "bonds_broken": "4 In–O and 1 Hf–O", "bonds_made": "7 In–O"}, "saddle": {"its_unstable_mode_moves_most": "O", "moving_O's_metals": "In at 2.09 Å (6 O), In at 2.13 Å (6 O), In at 2.42 Å (6 O)", "atoms_within_3.5_Å_of_the_moving_O_xyz": "O 0.00 0.00 0.00; In 1.21 -0.49 -1.63; In -1.72 -1.24 -0.24; In -0.59 1.12 2.06; O 0.33 2.51 0.78; O -0.18 -2.10 -1.72; O -2.38 0.23 1.34; In 0.94 -1.82 1.82; O 1.51 0.24 2.28; In 2.41 1.27 0.67; O 1.60 1.77 -1.62; O -1.04 -2.27 1.54; Hf -0.19 2.80 -1.18; O 3.10 -0.23 -0.71; O -2.19 2.22 -1.33", "imaginary_wavenumber_cm⁻¹": 135}, "end": {"metals_about_the_emptied_site": "In3Hf"}, "end_over_the_start_eV": {"r²SCAN": 1.31, "HSE06": 1.49, "DD-PBE0": 1.49, "HISS": 1.73, "HSE06, relaxed": 1.47}, "barrier_eV": {"r²SCAN": 1.47, "HSE06": 1.67, "DD-PBE0": 1.66, "HISS": 1.93, "HSE06, relaxed": 1.67}, "barrier's_range_across_methods": {"eV": 0.46, "percent_of_their_mean": 27}, "zero-point_change_eV": -0.07, "rates": {"100 °C": {"prefactor_THz": 29.0, "log10_of_the_rate_per_second": {"r²SCAN": -6.4, "HSE06": -9.1, "DD-PBE0": -9.0, "HISS": -12.6, "HSE06, relaxed": -9.1}, "range_in_decades": 6.2}, "250 °C": {"prefactor_THz": 22.0, "log10_of_the_rate_per_second": {"r²SCAN": -0.9, "HSE06": -2.7, "DD-PBE0": -2.6, "HISS": -5.3, "HSE06, relaxed": -2.8}, "range_in_decades": 4.4}, "400 °C": {"prefactor_THz": 19.0, "log10_of_the_rate_per_second": {"r²SCAN": 2.2, "HSE06": 0.8, "DD-PBE0": 0.9, "HISS": -1.2, "HSE06, relaxed": 0.8}, "range_in_decades": 3.4}}}]}, {"charge": "0", "start": {"vacant_O_site_in_the_perfect_film,_which_isn't_the_chosen_one": {"its_metals_(and_how_many_O_each_has)": "In at 2.12 Å (5 O), In at 2.12 Å (5 O), In at 2.14 Å (5 O), In at 2.25 Å (6 O)", "Bader_charge_e": -1.28, "electron's_potential_energy_over_the_mean_at_O_eV": -0.57}, "trapped_electrons": {"of_the_highest_filled_level": "In with 4 O has 19% (and gains 0.56 e), In with 6 O has 6% (and gains 0.15 e)", "closest_of_those_metals": "In–In at 3.19 Å, against 3.57 in the perfect film"}}, "search": "21 relaxations at neighbouring places, 24 NEBs and 23 saddles", "ionising": "It can give electrons to the conduction band. In r²SCAN the lowest such way found has its top 0.29 eV over the start. That is only an upper bound, and has no rate, since the band lies well over its true edge at this k-point.", "hops": "None with a converged saddle and its electrons trapped all the way was found within about 3.5 eV, which doesn't show that there is none.", "notes": ["The search went on past any minimum in which its electrons stayed on the same two metals, or in the same lone pair of a Sn, Sb or Ge, and counted that as its own site."]}], "note_on_the_runs": "A run of rough relaxations has up to four, with the time of all and the steps of the longest.", "run_times": ["rough r²SCAN relaxations of a search, in our DFT code, 18 runs (154 atoms): 123 to 2,618 s each on 4 vCPUs (AMD EPYC, Intel Xeon).", "rough r²SCAN bands, with their saddles and descents, in our DFT code, 63 runs (154 atoms): 145 to 3,293 s each on 4 vCPUs (AMD EPYC, Intel Xeon).", "r²SCAN saddle search and single point, in our DFT code, 4 runs (154 atoms): 242 to 610 s each on 8 vCPUs (AMD EPYC, Intel Xeon).", "single points in HSE06, DD-PBE0, HISS, with the search for lower states, in our DFT code, 4 runs (154 atoms): 48 to 95 s each on one H100.", "HSE06 saddle search and single point, in our DFT code, 2 runs (154 atoms): 1,147 to 3,525 s each on 16 vCPUs (AMD EPYC, Intel Xeon).", "r²SCAN relaxation and single point, in our DFT code, 3 runs (154 atoms): 203 to 327 s each on 8 vCPUs (AMD EPYC).", "HSE06 relaxation and single point, in our DFT code (154 atoms): 522 s on 16 vCPUs (AMD EPYC).", "the whole cell's rough r²SCAN force constants, by finite differences, in our DFT code, 3 runs (154 atoms): 172 to 219 s each on one H100.", "HSE06 saddle search and single point, in our DFT code (154 atoms): 32 s on one H100.", "HSE06 relaxation and single point, in our DFT code, 2 runs (154 atoms): 25 to 29 s each on one H100.", "single points in HSE06, DD-PBE0, HISS, with the search for lower states, in our DFT code, 2 runs (154 atoms): 1,497 to 2,198 s each on 16 vCPUs (Intel Xeon).", "the whole cell's rough r²SCAN force constants, by finite differences, in our DFT code (154 atoms): 2,917 s on 16 vCPUs (AMD EPYC)."]}